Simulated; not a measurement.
{"material": "P4₂/mnm MnO₂(100) on P2₁/c Pb₂O₃(10-1)", "family": "junctions of semiconductors and insulators", "design": {"substrate": "Pb2O3", "film": "MnO2", "fit": 1}, "method": "One abrupt interface between two stoichiometric slabs in vacuum, at 0 K, with the film strained to the substrate. Indices are on the axes of each space group's standard setting. Each crystal was relaxed beforehand in r²SCAN+rVV10 in VASP. The learned potential PET-MAD ranked its faces and endings, and with D3 chose the arrangement, and but for magnetic metals and some other magnets set the film's thinning and inner displacements and each slab's far face, which DFT holds as they are. r²SCAN+rVV10 in our DFT code (PAW, 480 eV, dipole correction) relaxed up to 6 Å on each side of the interface, and the same atoms of each slab alone, for up to three pairs of endings. The values are those of the pair with the highest work of separation less the cost of its two cuts, which is the potential's less what the bare slabs gain in DFT. Band edges are those of the unstrained bulk crystals in HSE06, plus any spin–orbit shift from r²SCAN in VASP, lined up by the atoms' potentials in each slab's middle, and followed to the interface along any field there.", "check_against_measurements": {"summary": "The valence offsets were compared with published measurements on 103 pairs, whatever face was measured, and the conduction offsets on 40, many of them derived from measured gaps. They were 0.91 and 0.93 eV off (root mean square). Half of the valence offsets were within 0.38 eV, but 19 missed by over 1 eV, and the worst by 3.9 eV. Sorted afterwards, those with a face that is said to be made neutral by a partly filled plane, or with a warning of a field, did no better than predicting no change, and those with a gap of over 6 eV were about 1.2 eV off. The work and the dipole are unchecked. About a fifth of the library was added after this comparison: most of its magnets, ordered alloys and semimetals, every crystal of over 24 atoms, and those with Pr, Nd or a noble gas.", "properties": {"valence offset": {"bar": "missed, with a mean error in a change of 0.92 eV, against a bar of 0.35 and 1.76 for predicting no change", "least_change_taken_as_resolved": "0.95 eV"}, "conduction offset": {"bar": "missed, with a mean error in a change of 0.70 eV, against a bar of 0.35 and 1.42 for predicting no change", "least_change_taken_as_resolved": "0.95 eV"}}}, "warnings": ["HSE06 can miss a magnet's gap by over 1 eV. It makes those of iron(III)'s and chromium(III)'s oxides too wide, and those of manganese(II)'s compounds too narrow.", "Nothing tests how far the two crystals would react in time, or whether this interface could be grown. Other faces, endings or oxygen contents can give very different values."], "substrate": {"formula": "Pb2O3", "space_group": "P2_1/c", "lattice_lengths_A": [7.562, 5.659, 7.824], "face": "(10-1)", "cells_in_the_ending": 1, "outer_planes_before_relaxing": "O, O₂ at 0.5 Å, Pb₂ at 1.1 Å, Pb₂ at 1.5 Å", "on_the_relaxed_bare_face": "each element's outermost atom lies at a depth of 0.0 Å for O and 0.9 Å for Pb", "hse06_gap_eV": 1.99, "r2scan_rvv10_gap_without_spin_orbit_coupling_eV": 1.41, "spin_orbit_coupling_included": true, "bare_ionisation_energy_eV": 6.59, "bare_electron_affinity_eV": 4.6}, "film": {"formula": "MnO2", "space_group": "P4_2/mnm", "lattice_lengths_A": [4.381, 4.381, 2.862], "face": "(100)", "cells_in_the_ending": 1, "outer_planes_before_relaxing": "O, Mn at 0.9 Å, O at 1.7 Å, O at 2.2 Å", "on_the_relaxed_bare_face": "each element's outermost atom lies at a depth of 0.0 Å for O and 0.9 Å for Mn", "space_group_note": "The group is that without the spins. The cell was relaxed in a magnetic order of lower symmetry.", "note": "The lattice lengths are the unstrained crystal's, and the bare levels the strained film's.", "hse06_gap_eV": 1.77, "r2scan_rvv10_gap_without_spin_orbit_coupling_eV": 0.38, "spin_orbit_coupling_included": false, "bare_ionisation_energy_eV": 8.63, "bare_electron_affinity_eV": 6.86}, "fit": "4 cells of MnO₂(100) on 1 of Pb₂O₃(10-1), with [001] along [010], in 48.0 Å² and 190 atoms; the film is strained by −1.2% and −3.1% in the plane and +1.9% along its normal", "values": {"valence_offset_eV": -0.43, "conduction_offset_eV": -0.64, "work_of_separation_J_per_m2": 1.23, "shortest_distance_across_A": 1.87, "interface_dipole_eV": 1.61, "alignment": "staggered (type II), with the lower conduction edge in MnO₂ and the higher valence edge in Pb₂O₃"}, "standard_errors": {}, "definitions": {"valence_offset_eV": "The film's valence edge less the substrate's.", "conduction_offset_eV": "The film's conduction edge less the substrate's.", "work_of_separation_J_per_m2": "The energy to part the interface into two relaxed slabs, with the film still strained.", "shortest_distance_across_A": "The shortest distance between an atom of the substrate and one of the film.", "interface_dipole_eV": "How far joining raises the film's levels against the substrate's, from where a common vacuum level puts them."}, "search": ["the learned potential PET-MAD, with D3's dispersion, relaxed 32 placings, and has a work of separation of 0.89 J/m² for this one", "Pb₂O₃ ends, before relaxing and in one cell of its face, in O, O₂ at 0.5 Å, Pb₂ at 1.1 Å, Pb₂ at 1.5 Å", "MnO₂ ends, before relaxing and in one cell of its face, in O, Mn at 0.9 Å, O at 1.7 Å, O at 2.2 Å", "the potential has no spin, and was given Ge in place of Mn"], "other_endings": [], "bonding": "shortest distance across 1.87 Å (Mn–O, the film's atom first); contacts within 1.17 times their covalent radii and 0.7 Å of both atoms' shortest: Mn–O 4.2 per nm² at 1.87–1.92 Å, O–Pb 4.2 per nm² at 2.33–2.45 Å", "magnetism": ["bulk MnO₂ is antiferromagnetic, with 2.7 µB on Mn, which came lowest from 7 collinear starts in VASP's r²SCAN before it was relaxed, by 5 meV for each magnetic atom; longer and non-collinear orders weren't tried, and the real crystal's may differ", "in our DFT code's spheres, which differ from VASP's, its magnetic atoms nearest the interface have 2.3 to 2.4 µB on Mn, against 2.4 µB on Mn at the bare face; inside the slab they have 2.4 µB on Mn", "MnO₂'s cells are counted as magnetic ones, and its slab's moments needn't cancel", "with spins started as in the bulk, the joined cell has 0.0 µB, and its parts 0.0"], "moments_of_the_structures_atoms_bohr_magnetons": [-0.0, -0.0, -0.0, 0.0, 0.0, 0.0, 0.0, 0.0, -0.0, -0.0, -0.0, -0.0, -0.0, 0.0, 0.0, 0.0, 0.0, 0.0, -0.0, -0.0, -0.0, -0.0, 0.0, 0.0, 0.0, 0.0, 0.0, 0.0, -0.0, -0.0, -0.0, 0.0, 0.0, 0.0, 0.0, 0.0, 0.0, -0.0, -0.0, -0.0, 0.0, -0.0, -0.0, -0.0, 0.0, 0.0, -0.0, -0.0, -0.0, -0.0, -0.0, 0.0, -0.0, -0.0, 0.0, 0.0, -0.0, -0.01, -0.0, 0.0, 0.0, -0.0, 0.0, -0.0, 0.0, 0.0, 0.0, 0.02, 0.01, 0.01, -0.03, -2.4, -0.03, 0.04, 2.35, 0.05, -0.04, -2.36, -0.06, 0.06, 2.36, 0.06, -0.05, -2.36, -0.06, 0.06, 2.36, 0.06, -0.06, -2.36, -0.06, 0.06, 2.37, 0.04, -0.05, -2.32, -0.01, 0.01, 2.38, 0.04, -0.03, -2.4, -0.03, 0.04, 2.35, 0.05, -0.04, -2.36, -0.06, 0.06, 2.36, 0.06, -0.05, -2.36, -0.05, 0.06, 2.36, 0.05, -0.06, -2.36, -0.06, 0.05, 2.35, 0.05, -0.05, -2.35, -0.08, 0.03, 2.38, 0.06, -0.03, -2.4, -0.03, 0.04, 2.35, 0.05, -0.04, -2.36, -0.06, 0.06, 2.36, 0.06, -0.05, -2.36, -0.06, 0.06, 2.36, 0.06, -0.06, -2.36, -0.06, 0.06, 2.37, 0.04, -0.05, -2.32, -0.0, 0.04, 2.34, 0.02, -0.03, -2.4, -0.03, 0.04, 2.35, 0.05, -0.04, -2.36, -0.06, 0.06, 2.36, 0.06, -0.05, -2.36, -0.05, 0.06, 2.36, 0.05, -0.06, -2.36, -0.06, 0.05, 2.35, 0.05, -0.05, -2.36, -0.07, 0.05, 2.37, 0.04], "structure": {"cell_A": [[5.659, 0.0, 0.0], [0.0, 8.49, 0.0], [0.0, 0.0, 57.6]], "symbols": "O O O Pb Pb Pb Pb O O O O O O Pb Pb Pb Pb O O O O O O Pb Pb Pb Pb O O O O O O Pb Pb Pb Pb O O O O O O Pb Pb Pb Pb O O O O O O Pb Pb Pb Pb O O O O O O Pb Pb Pb Pb O O O O Mn O O Mn O O Mn O O Mn O O Mn O O Mn O O Mn O O Mn O O Mn O O Mn O O Mn O O Mn O O Mn O O Mn O O Mn O O Mn O O Mn O O Mn O O Mn O O Mn O O Mn O O Mn O O Mn O O Mn O O Mn O O Mn O O Mn O O Mn O O Mn O O Mn O O Mn O O Mn O O Mn O O Mn O O Mn O O Mn O O Mn O O Mn O O Mn O O Mn O", "substrate_atoms": 70, "positions_from_the_learned_potential_A": [[2.23, 5.74, 6.56], [4.98, 4.03, 6.78], [2.04, 2.29, 7.1], [4.13, 1.86, 7.5], [4.07, 5.79, 7.57], [1.28, 4.14, 7.67], [1.31, 7.99, 7.65], [3.53, 7.78, 8.18], [0.3, 6.04, 8.57], [3.04, 4.65, 9.07], [0.34, 3.17, 9.46], [3.41, 1.76, 9.82], [0.76, 0.1, 9.94], [4.25, 8.08, 10.53], [4.23, 3.64, 10.63], [1.45, 1.86, 10.89], [1.47, 5.86, 10.98], [4.93, 5.43, 11.48], [2.31, 3.71, 11.67], [5.28, 2.35, 12.09], [2.45, 0.83, 12.64], [5.14, 7.97, 13.06], [2.11, 6.28, 13.3], [4.3, 5.81, 13.76], [4.27, 1.36, 13.79], [1.39, 8.08, 14.14], [1.36, 3.63, 14.17], [3.55, 3.16, 14.63], [0.52, 1.46, 14.88], [3.21, 0.11, 15.29], [0.38, 7.08, 15.84], [3.35, 5.73, 16.26], [0.72, 4.04, 16.51], [4.19, 3.57, 16.96], [4.22, 7.61, 16.99], [1.44, 5.84, 17.35], [1.47, 1.39, 17.38], [4.94, 0.91, 17.83], [2.31, 7.71, 18.08], [5.28, 6.36, 18.5], [2.45, 4.84, 19.05], [5.14, 3.49, 19.47], [2.11, 1.8, 19.72], [4.3, 1.32, 20.17], [4.27, 5.36, 20.2], [1.39, 3.6, 20.56], [1.36, 7.64, 20.58], [3.55, 7.16, 21.04], [0.52, 5.47, 21.29], [3.21, 4.12, 21.71], [0.38, 2.6, 22.26], [3.35, 1.25, 22.67], [0.74, 8.04, 22.91], [4.23, 7.65, 23.44], [4.24, 3.12, 23.43], [1.46, 1.35, 23.76], [1.51, 5.46, 23.61], [4.97, 4.99, 24.13], [2.25, 3.31, 24.35], [5.34, 1.85, 24.88], [2.46, 0.52, 25.57], [5.26, 7.69, 25.92], [2.22, 5.87, 26.15], [4.48, 5.39, 26.42], [4.34, 1.08, 26.75], [1.52, 7.68, 27.05], [1.59, 3.37, 26.77], [3.72, 3.1, 26.67], [0.21, 0.4, 28.2], [3.05, 0.18, 28.26], [3.03, 8.37, 51.04], [4.45, 7.82, 50.07], [3.03, 6.75, 49.31], [4.45, 0.45, 48.61], [3.03, 5.63, 47.82], [4.45, 6.49, 46.98], [3.03, 0.12, 46.41], [4.44, 7.76, 45.56], [3.03, 6.97, 44.66], [4.44, 0.6, 44.23], [3.03, 5.64, 43.33], [4.44, 6.43, 42.43], [3.03, 0.07, 42.0], [4.44, 7.76, 41.1], [3.03, 6.97, 40.2], [4.44, 0.6, 39.77], [3.03, 5.64, 38.87], [4.44, 6.43, 37.96], [3.03, 0.07, 37.54], [4.44, 7.76, 36.64], [3.03, 6.97, 35.73], [4.44, 0.6, 35.31], [3.03, 5.64, 34.4], [4.44, 6.51, 33.53], [3.02, 0.14, 32.98], [4.44, 7.81, 32.13], [3.02, 6.88, 31.31], [4.46, 0.45, 30.66], [3.01, 5.67, 29.99], [4.41, 6.14, 28.92], [3.03, 4.12, 51.04], [4.45, 3.58, 50.07], [3.03, 2.5, 49.31], [4.45, 4.69, 48.61], [3.03, 1.38, 47.82], [4.45, 2.25, 46.98], [3.03, 4.37, 46.41], [4.44, 3.52, 45.56], [3.03, 2.72, 44.66], [4.44, 4.84, 44.23], [3.03, 1.39, 43.33], [4.44, 2.19, 42.43], [3.03, 4.31, 42.0], [4.44, 3.52, 41.1], [3.03, 2.72, 40.2], [4.44, 4.84, 39.77], [3.03, 1.39, 38.87], [4.44, 2.19, 37.96], [3.03, 4.31, 37.54], [4.44, 3.52, 36.64], [3.03, 2.72, 35.73], [4.44, 4.84, 35.31], [3.03, 1.39, 34.4], [4.45, 2.23, 33.57], [3.03, 4.36, 33.01], [4.44, 3.44, 32.17], [3.03, 2.57, 31.36], [4.43, 4.67, 30.74], [3.05, 1.4, 29.77], [4.47, 2.32, 29.07], [0.2, 8.37, 51.04], [1.62, 7.82, 50.07], [0.2, 6.75, 49.31], [1.62, 0.45, 48.61], [0.2, 5.63, 47.82], [1.62, 6.49, 46.98], [0.2, 0.12, 46.41], [1.62, 7.76, 45.56], [0.2, 6.97, 44.66], [1.62, 0.6, 44.23], [0.2, 5.64, 43.33], [1.62, 6.43, 42.43], [0.2, 0.07, 42.0], [1.62, 7.76, 41.1], [0.2, 6.97, 40.2], [1.62, 0.6, 39.77], [0.2, 5.64, 38.87], [1.62, 6.43, 37.96], [0.2, 0.07, 37.54], [1.62, 7.76, 36.64], [0.2, 6.97, 35.73], [1.62, 0.6, 35.31], [0.2, 5.64, 34.4], [1.61, 6.51, 33.53], [0.2, 0.14, 32.98], [1.61, 7.81, 32.13], [0.2, 6.88, 31.31], [1.62, 0.45, 30.63], [0.16, 5.66, 30.01], [1.56, 6.12, 28.89], [0.2, 4.12, 51.04], [1.62, 3.58, 50.07], [0.2, 2.5, 49.31], [1.62, 4.69, 48.61], [0.2, 1.38, 47.82], [1.62, 2.25, 46.98], [0.2, 4.37, 46.41], [1.62, 3.52, 45.56], [0.2, 2.72, 44.66], [1.62, 4.84, 44.23], [0.2, 1.39, 43.33], [1.62, 2.19, 42.43], [0.2, 4.31, 42.0], [1.62, 3.52, 41.1], [0.2, 2.72, 40.2], [1.62, 4.84, 39.77], [0.2, 1.39, 38.87], [1.62, 2.19, 37.96], [0.2, 4.31, 37.54], [1.62, 3.52, 36.64], [0.2, 2.72, 35.73], [1.62, 4.84, 35.31], [0.2, 1.39, 34.4], [1.62, 2.24, 33.58], [0.2, 4.36, 33.0], [1.62, 3.45, 32.17], [0.21, 2.58, 31.36], [1.61, 4.69, 30.72], [0.23, 1.45, 29.78], [1.67, 2.4, 29.09]], "relaxed_positions_A": [[2.23, 5.74, 6.56], [4.98, 4.03, 6.78], [2.04, 2.29, 7.1], [4.13, 1.86, 7.5], [4.07, 5.79, 7.57], [1.28, 4.14, 7.67], [1.31, 7.99, 7.65], [3.53, 7.78, 8.18], [0.3, 6.04, 8.57], [3.04, 4.65, 9.07], [0.34, 3.17, 9.46], [3.41, 1.76, 9.82], [0.76, 0.1, 9.94], [4.25, 8.08, 10.53], [4.23, 3.64, 10.63], [1.45, 1.86, 10.89], [1.47, 5.86, 10.98], [4.93, 5.43, 11.48], [2.31, 3.71, 11.67], [5.28, 2.35, 12.09], [2.45, 0.83, 12.64], [5.14, 7.97, 13.06], [2.11, 6.28, 13.3], [4.3, 5.81, 13.76], [4.27, 1.36, 13.79], [1.39, 8.08, 14.14], [1.36, 3.63, 14.17], [3.55, 3.16, 14.63], [0.52, 1.46, 14.88], [3.21, 0.11, 15.29], [0.38, 7.08, 15.84], [3.35, 5.73, 16.26], [0.72, 4.04, 16.51], [4.19, 3.57, 16.96], [4.22, 7.61, 16.99], [1.44, 5.84, 17.35], [1.47, 1.39, 17.38], [4.94, 0.91, 17.83], [2.31, 7.71, 18.08], [5.28, 6.36, 18.5], [2.45, 4.84, 19.05], [5.14, 3.49, 19.47], [2.11, 1.8, 19.72], [4.3, 1.32, 20.17], [4.27, 5.36, 20.2], [1.39, 3.6, 20.56], [1.36, 7.64, 20.58], [3.55, 7.16, 21.04], [0.52, 5.47, 21.29], [3.21, 4.12, 21.71], [0.38, 2.6, 22.26], [3.35, 1.25, 22.67], [0.73, 8.05, 22.91], [4.23, 7.66, 23.44], [4.23, 3.13, 23.43], [1.45, 1.35, 23.77], [1.5, 5.47, 23.65], [4.99, 4.97, 24.16], [2.24, 3.31, 24.36], [5.31, 1.84, 24.86], [2.41, 0.55, 25.6], [5.25, 7.68, 25.95], [2.26, 5.9, 26.16], [4.47, 5.41, 26.46], [4.33, 1.08, 26.74], [1.51, 7.67, 27.1], [1.58, 3.35, 26.82], [3.72, 3.13, 26.7], [0.2, 0.47, 28.19], [3.06, 0.22, 28.27], [3.03, 8.35, 50.99], [4.45, 7.81, 50.01], [3.03, 6.74, 49.25], [4.44, 0.43, 48.56], [3.03, 5.61, 47.76], [4.45, 6.48, 46.92], [3.03, 0.11, 46.36], [4.44, 7.75, 45.51], [3.03, 6.95, 44.6], [4.44, 0.58, 44.18], [3.03, 5.63, 43.27], [4.44, 6.42, 42.37], [3.03, 0.05, 41.94], [4.44, 7.75, 41.04], [3.03, 6.95, 40.14], [4.44, 0.58, 39.71], [3.03, 5.63, 38.81], [4.44, 6.42, 37.91], [3.03, 0.05, 37.48], [4.44, 7.75, 36.58], [3.03, 6.95, 35.68], [4.44, 0.58, 35.25], [3.03, 5.63, 34.35], [4.44, 6.5, 33.49], [3.03, 0.14, 32.91], [4.45, 7.79, 32.07], [3.03, 6.85, 31.25], [4.47, 0.43, 30.63], [3.03, 5.63, 29.96], [4.42, 6.17, 28.92], [3.03, 4.11, 50.99], [4.45, 3.56, 50.01], [3.03, 2.49, 49.25], [4.44, 4.68, 48.56], [3.03, 1.37, 47.76], [4.45, 2.23, 46.92], [3.03, 4.35, 46.36], [4.44, 3.5, 45.51], [3.03, 2.71, 44.6], [4.44, 4.83, 44.18], [3.03, 1.38, 43.27], [4.44, 2.17, 42.37], [3.03, 4.3, 41.94], [4.44, 3.5, 41.04], [3.03, 2.71, 40.14], [4.44, 4.83, 39.71], [3.03, 1.38, 38.81], [4.44, 2.17, 37.91], [3.03, 4.3, 37.48], [4.44, 3.5, 36.58], [3.03, 2.71, 35.68], [4.44, 4.83, 35.25], [3.03, 1.38, 34.35], [4.44, 2.23, 33.52], [3.03, 4.36, 32.97], [4.44, 3.45, 32.14], [3.03, 2.56, 31.32], [4.42, 4.67, 30.71], [3.05, 1.39, 29.79], [4.46, 2.32, 29.07], [0.2, 8.35, 50.99], [1.62, 7.81, 50.01], [0.2, 6.74, 49.25], [1.62, 0.43, 48.56], [0.2, 5.61, 47.76], [1.62, 6.48, 46.92], [0.2, 0.11, 46.36], [1.61, 7.75, 45.51], [0.2, 6.95, 44.6], [1.61, 0.58, 44.18], [0.2, 5.63, 43.27], [1.61, 6.42, 42.37], [0.2, 0.05, 41.94], [1.61, 7.75, 41.04], [0.2, 6.95, 40.14], [1.61, 0.58, 39.71], [0.2, 5.63, 38.81], [1.61, 6.42, 37.91], [0.2, 0.05, 37.48], [1.61, 7.75, 36.58], [0.2, 6.95, 35.68], [1.61, 0.58, 35.25], [0.2, 5.63, 34.35], [1.62, 6.5, 33.49], [0.2, 0.14, 32.92], [1.62, 7.78, 32.07], [0.2, 6.84, 31.26], [1.62, 0.43, 30.61], [0.17, 5.62, 29.97], [1.56, 6.16, 28.87], [0.2, 4.11, 50.99], [1.62, 3.56, 50.01], [0.2, 2.49, 49.25], [1.62, 4.68, 48.56], [0.2, 1.37, 47.76], [1.62, 2.23, 46.92], [0.2, 4.35, 46.36], [1.61, 3.5, 45.51], [0.2, 2.71, 44.6], [1.61, 4.83, 44.18], [0.2, 1.38, 43.27], [1.61, 2.17, 42.37], [0.2, 4.3, 41.94], [1.61, 3.5, 41.04], [0.2, 2.71, 40.14], [1.61, 4.83, 39.71], [0.2, 1.38, 38.81], [1.61, 2.17, 37.91], [0.2, 4.3, 37.48], [1.61, 3.5, 36.58], [0.2, 2.71, 35.68], [1.61, 4.83, 35.25], [0.2, 1.38, 34.35], [1.61, 2.23, 33.52], [0.2, 4.36, 32.97], [1.61, 3.46, 32.13], [0.2, 2.58, 31.32], [1.6, 4.68, 30.7], [0.22, 1.44, 29.79], [1.66, 2.38, 29.07]], "largest_force_eV_per_A": 0.037}, "run_times": ["structure search with the learned potential PET-MAD and D3 (190 atoms): 322 s on 16 vCPUs (Intel Xeon).", "r²SCAN+rVV10 potentials and edges of a bulk crystal in our DFT code, 2 runs (6 to 20 atoms): 7 to 25 s each on 16 vCPUs (AMD EPYC, Intel Xeon).", "HSE06 band edges of a bulk crystal in our DFT code (20 atoms): 13 s on 60 vCPUs (AMD EPYC).", "HSE06 band edges of a bulk crystal in our DFT code (6 atoms): 12 s on 16 vCPUs (AMD EPYC).", "r²SCAN+rVV10 relaxation of a slab in our DFT code, 3 runs (70 to 190 atoms): 139 to 1,427 s each on 16 vCPUs (Intel Xeon).", "r²SCAN+rVV10 single point of a slab in our DFT code (190 atoms): 328 s on 60 vCPUs (AMD EPYC).", "r²SCAN+rVV10 single point of a slab in our DFT code, 2 runs (70 to 120 atoms): 66 to 580 s each on 16 vCPUs (AMD EPYC, Intel Xeon)."]}